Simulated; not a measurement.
{"material": "F-43m AlP(100) on Fm-3m LuN(100)", "family": "junctions of semiconductors and insulators", "design": {"substrate": "LuN", "film": "AlP", "fit": 1}, "method": "One abrupt interface between two stoichiometric slabs in vacuum, at 0 K, with the film strained to the substrate. Indices are on the axes of each space group's standard setting. Each crystal was relaxed beforehand in r²SCAN+rVV10 in VASP. The learned potential PET-MAD ranked its faces and endings, and with D3 chose the arrangement, and but for magnetic metals and some other magnets set the film's thinning and inner displacements and each slab's far face, which DFT holds as they are. r²SCAN+rVV10 in our DFT code (PAW, 480 eV, dipole correction) relaxed up to 6 Å on each side of the interface, and the same atoms of each slab alone, for up to three pairs of endings. The values are those of the pair with the highest work of separation less the cost of its two cuts, which is the potential's less what the bare slabs gain in DFT. Band edges are those of the unstrained bulk crystals in HSE06, plus any spin–orbit shift from r²SCAN in VASP, lined up by the atoms' potentials in each slab's middle, and followed to the interface along any field there.", "check_against_measurements": {"summary": "The valence offsets were compared with published measurements on 103 pairs, whatever face was measured, and the conduction offsets on 40, many of them derived from measured gaps. They were 0.91 and 0.93 eV off (root mean square). Half of the valence offsets were within 0.38 eV, but 19 missed by over 1 eV, and the worst by 3.9 eV. Sorted afterwards, those with a face that is said to be made neutral by a partly filled plane, or with a warning of a field, did no better than predicting no change, and those with a gap of over 6 eV were about 1.2 eV off. The work and the dipole are unchecked. About a fifth of the library was added after this comparison: most of its magnets, ordered alloys and semimetals, every crystal of over 24 atoms, and those with Pr, Nd or a noble gas.", "properties": {"valence offset": {"bar": "missed, with a mean error in a change of 0.92 eV, against a bar of 0.35 and 1.76 for predicting no change", "least_change_taken_as_resolved": "0.95 eV"}, "conduction offset": {"bar": "missed, with a mean error in a change of 0.70 eV, against a bar of 0.35 and 1.42 for predicting no change", "least_change_taken_as_resolved": "0.95 eV"}}}, "known_limit": "Where our DFT code holds a lanthanide's 4f shell in the core, it uses pslibrary's PAW files with an added f projector. That projector was set by agreement with VASP, so a repeat in VASP isn't wholly independent. Our DFT code often warns that a k-mesh, which is shifted off Γ, lacks the crystal's symmetry. For 107 bulk crystals with that warning, the HSE06 gaps were within 0.1 eV of VASP's. Its effect on the slabs is untested.", "warnings": ["The 4f electrons of Lu are held in the core, as for a trivalent atom, by pslibrary's PAW files with an added f projector that was set by agreement with VASP.", "Nothing tests how far the two crystals would react in time, or whether this interface could be grown. Other faces, endings or oxygen contents can give very different values."], "caution": "Some of these results are doubtful; see the notes after them.", "substrate": {"formula": "LuN", "space_group": "Fm-3m", "lattice_lengths_A": [4.716, 4.716, 4.716], "face": "(100)", "cells_in_the_ending": 1, "outer_planes_before_relaxing": "LuN, LuN at 2.4 Å", "on_the_relaxed_bare_face": "each element's outermost atom lies at a depth of 0.0 Å for Lu and 0.0 Å for N", "hse06_gap_eV": 1.06, "r2scan_rvv10_gap_without_spin_orbit_coupling_eV": 0.58, "spin_orbit_coupling_included": true, "bare_ionisation_energy_eV": 3.95, "bare_electron_affinity_eV": 2.88}, "film": {"formula": "AlP", "space_group": "F-43m", "lattice_lengths_A": [5.464, 5.464, 5.464], "face": "(100)", "cells_in_the_ending": 2, "outer_planes_before_relaxing": "Al, P₂ at 1.4 Å, Al₂ at 2.7 Å", "on_the_relaxed_bare_face": "each element's outermost atom lies at a depth of 0.0 Å for Al and 0.2 Å for P", "note": "The lattice lengths are the unstrained crystal's, and the bare levels the strained film's.", "hse06_gap_eV": 2.27, "r2scan_rvv10_gap_without_spin_orbit_coupling_eV": 1.86, "spin_orbit_coupling_included": false, "bare_ionisation_energy_eV": 5.74, "bare_electron_affinity_eV": 3.47}, "fit": "4 cells of AlP(100) on 5 of LuN(100), with [01-1] along [01-3], in 55.6 Å² and 156 atoms; the film is strained by −3.5% and −3.5% in the plane and +3.3% along its normal", "values": {"valence_offset_eV": 0.1, "conduction_offset_eV": 1.3, "work_of_separation_J_per_m2": 1.63, "shortest_distance_across_A": 1.91, "interface_dipole_eV": 1.89, "alignment": "between types I and II, as the two valence edges are nearly level"}, "standard_errors": {}, "definitions": {"valence_offset_eV": "The film's valence edge less the substrate's.", "conduction_offset_eV": "The film's conduction edge less the substrate's.", "work_of_separation_J_per_m2": "The energy to part the interface into two relaxed slabs, with the film still strained.", "shortest_distance_across_A": "The shortest distance between an atom of the substrate and one of the film.", "interface_dipole_eV": "How far joining raises the film's levels against the substrate's, from where a common vacuum level puts them."}, "search": ["the learned potential PET-MAD, with D3's dispersion, relaxed 32 placings of 2 pairs of endings, and has a work of separation of 1.79 J/m² for this one", "LuN ends, before relaxing and in one cell of its face, in LuN, LuN at 2.4 Å", "AlP(100) is made neutral by a partly filled outer plane, and ends, before relaxing and in 2 cells of its face, in Al, P₂ at 1.4 Å, Al₂ at 2.7 Å"], "other_endings": ["in the same DFT with AlP ending in P, Al₂ at 1.4 Å, P₂ at 2.7 Å, which ranks 1.06 J/m² behind: valence offset −0.98 eV, conduction offset +0.22 eV, dipole +2.38 eV and work of separation 0.85 J/m², with a bare ionisation energy of 7.31 eV for AlP and P–N nearest across (its joined cell's furthest atom, of P, moved 0.92 Å; less sure, for states deep in a bare slab's gap)"], "bonding": "shortest distance across 1.91 Å (Al–N, the film's atom first); contacts within 1.17 times their covalent radii and 0.7 Å of both atoms' shortest: Al–N 3.6 per nm² at 1.91 Å, P–Lu 7.2 per nm² at 2.83–3.00 Å", "structure": {"cell_A": [[3.335, 6.669, 0.0], [-6.669, 3.335, 0.0], [0.0, 0.0, 56.0]], "symbols": "Lu N Lu N Lu N Lu N Lu N Lu N Lu N Lu N Lu N Lu N Lu N Lu N Lu N Lu N Lu N Lu N Lu N Lu N Lu N Lu N Lu N Lu N Lu N Lu N Lu N Lu N Lu N Lu N Lu N Lu N Lu N Lu N Lu N Lu N Lu N Lu N Lu N Lu N Lu N Lu N Lu N Lu N Lu N Lu N Lu N Lu N Lu N Lu N Lu N Lu N Al P P Al Al P P Al Al P P Al Al P P Al Al P P Al Al P P Al Al P P Al Al P P Al Al P P Al Al P P Al Al P P Al Al P P Al Al P P Al Al P P Al", "substrate_atoms": 100, "positions_from_the_learned_potential_A": [[-1.67, 5.0, 7.51], [0.0, 6.67, 7.51], [-3.33, 3.33, 9.81], [-1.67, 5.0, 9.79], [-1.67, 5.0, 12.15], [-0.0, 3.33, 12.15], [-3.33, 3.33, 14.51], [-1.67, 5.0, 14.51], [-1.67, 5.0, 16.87], [-3.33, 3.33, 16.87], [-3.33, 3.33, 19.23], [-1.67, 5.0, 19.23], [-1.67, 5.0, 21.58], [-3.33, 3.33, 21.58], [-3.33, 3.33, 23.94], [-1.67, 5.0, 23.94], [-1.67, 5.0, 26.25], [-3.36, 3.33, 26.3], [-3.22, 3.31, 28.62], [-1.68, 4.96, 28.45], [-1.67, 8.34, 7.51], [-3.33, 3.34, 7.51], [-3.33, 6.67, 9.81], [-1.67, 8.34, 9.79], [-1.67, 8.34, 12.15], [-0.0, 6.67, 12.15], [-3.33, 6.67, 14.51], [-1.67, 8.34, 14.51], [-1.67, 8.34, 16.87], [-3.33, 6.67, 16.87], [-3.33, 6.67, 19.23], [-1.67, 8.34, 19.23], [-1.67, 8.34, 21.58], [-3.33, 6.67, 21.58], [-3.33, 6.67, 23.94], [-1.67, 8.34, 23.94], [-1.66, 8.35, 26.29], [-3.33, 6.68, 26.31], [-3.32, 6.68, 28.58], [-1.69, 8.32, 28.78], [-5.0, 5.0, 7.51], [-3.33, 6.67, 7.51], [-3.33, 10.0, 9.81], [-5.0, 5.0, 9.79], [-5.0, 5.0, 12.15], [-3.33, 3.33, 12.15], [0.0, 0.0, 14.51], [-5.0, 5.0, 14.51], [-5.0, 5.0, 16.87], [0.0, 0.0, 16.87], [0.0, 0.0, 19.23], [-5.0, 5.0, 19.23], [-5.0, 5.0, 21.58], [0.0, 0.0, 21.58], [0.0, 0.0, 23.94], [-5.0, 5.0, 23.94], [-5.01, 4.98, 26.3], [-6.64, 3.34, 26.33], [3.22, 6.69, 28.73], [-4.94, 5.04, 28.75], [1.67, 5.0, 7.51], [-6.67, 3.34, 7.51], [0.0, 3.33, 9.81], [1.67, 5.0, 9.79], [1.67, 5.0, 12.15], [-3.33, 6.67, 12.15], [-0.0, 3.33, 14.51], [1.67, 5.0, 14.51], [1.67, 5.0, 16.87], [-0.0, 3.33, 16.87], [-0.0, 3.33, 19.23], [1.67, 5.0, 19.23], [1.67, 5.0, 21.58], [-0.0, 3.33, 21.58], [-0.0, 3.33, 23.94], [1.67, 5.0, 23.94], [1.67, 5.0, 26.28], [0.02, 3.32, 26.32], [-0.04, 3.39, 28.62], [1.62, 5.03, 28.49], [-1.67, 1.67, 7.51], [0.0, 3.34, 7.51], [0.0, 6.67, 9.81], [-1.67, 1.67, 9.79], [-1.67, 1.67, 12.15], [3.33, 6.67, 12.15], [-0.0, 6.67, 14.51], [-1.67, 1.67, 14.51], [-1.67, 1.67, 16.87], [-0.0, 6.67, 16.87], [-0.0, 6.67, 19.23], [-1.67, 1.67, 19.23], [-1.67, 1.67, 21.58], [-0.0, 6.67, 21.58], [-0.0, 6.67, 23.94], [-1.67, 1.67, 23.94], [-1.66, 1.65, 26.29], [-0.02, 6.68, 26.3], [0.02, 6.58, 28.64], [-1.66, 1.66, 28.53], [-1.25, 1.85, 48.49], [1.81, 4.48, 48.44], [-5.98, 4.22, 48.44], [-2.08, 4.35, 46.99], [1.25, 2.68, 46.99], [-3.74, 5.2, 45.55], [-0.43, 3.5, 45.55], [-2.92, 6.85, 44.14], [0.42, 5.18, 44.16], [2.08, 4.35, 42.74], [0.41, 1.01, 42.74], [2.92, 6.01, 41.33], [1.25, 2.68, 41.33], [-3.75, 5.18, 39.92], [-0.42, 3.51, 39.92], [-1.25, 1.85, 38.51], [0.41, 5.18, 38.51], [2.08, 4.35, 37.09], [0.41, 1.01, 37.09], [2.9, 6.02, 35.69], [1.21, 2.71, 35.68], [-3.79, 5.11, 34.36], [-0.36, 3.62, 34.16], [-2.67, 6.57, 32.94], [0.73, 5.2, 32.71], [-4.14, 7.41, 31.35], [0.04, 0.87, 31.51], [-4.72, 5.14, 30.66], [-2.92, 6.85, 48.49], [-3.19, 2.82, 48.44], [-0.98, 5.88, 48.44], [2.92, 6.02, 46.99], [-0.42, 7.68, 46.99], [1.26, 6.87, 45.55], [-2.09, 8.5, 45.55], [-1.25, 1.85, 44.14], [-4.58, 3.52, 44.16], [-2.92, 2.68, 42.74], [-1.25, 6.01, 42.74], [-2.09, 4.35, 41.33], [-0.42, 7.68, 41.33], [1.25, 6.85, 39.92], [-2.09, 8.51, 39.92], [-2.92, 6.85, 38.51], [-4.59, 3.51, 38.51], [-2.92, 2.68, 37.09], [-1.25, 6.01, 37.09], [-2.05, 4.33, 35.68], [-0.39, 7.66, 35.7], [1.28, 6.92, 34.23], [-2.14, 8.38, 34.35], [-1.48, 2.06, 32.8], [-4.93, 3.54, 33.05], [-3.31, 3.09, 31.41], [-0.99, 5.99, 31.37], [-1.61, 8.16, 30.68]], "relaxed_positions_A": [[-1.67, 5.0, 7.51], [0.0, 6.67, 7.51], [-3.33, 3.33, 9.81], [-1.67, 5.0, 9.79], [-1.67, 5.0, 12.15], [0.0, 3.33, 12.15], [-3.33, 3.33, 14.51], [-1.67, 5.0, 14.51], [-1.67, 5.0, 16.87], [-3.33, 3.33, 16.87], [-3.33, 3.33, 19.23], [-1.67, 5.0, 19.23], [-1.67, 5.0, 21.58], [-3.33, 3.33, 21.58], [-3.33, 3.33, 23.94], [-1.67, 5.0, 23.94], [-1.66, 5.02, 26.26], [-3.37, 3.32, 26.3], [-3.22, 3.31, 28.63], [-1.67, 4.95, 28.44], [-1.67, 8.34, 7.51], [-3.33, 3.34, 7.51], [-3.33, 6.67, 9.81], [-1.67, 8.34, 9.79], [-1.67, 8.34, 12.15], [0.0, 6.67, 12.15], [-3.33, 6.67, 14.51], [-1.67, 8.34, 14.51], [-1.67, 8.34, 16.87], [-3.33, 6.67, 16.87], [-3.33, 6.67, 19.23], [-1.67, 8.34, 19.23], [-1.67, 8.34, 21.58], [-3.33, 6.67, 21.58], [-3.33, 6.67, 23.94], [-1.67, 8.34, 23.94], [-1.66, 8.35, 26.3], [-3.34, 6.68, 26.31], [-3.32, 6.69, 28.58], [-1.7, 8.33, 28.78], [-5.0, 5.0, 7.51], [-3.33, 6.67, 7.51], [-3.33, 10.0, 9.81], [-5.0, 5.0, 9.79], [-5.0, 5.0, 12.15], [-3.33, 3.33, 12.15], [0.0, 0.0, 14.51], [-5.0, 5.0, 14.51], [-5.0, 5.0, 16.87], [0.0, 0.0, 16.87], [0.0, 0.0, 19.23], [-5.0, 5.0, 19.23], [-5.0, 5.0, 21.58], [0.0, 0.0, 21.58], [0.0, 0.0, 23.94], [-5.0, 5.0, 23.94], [-5.01, 4.99, 26.31], [-6.64, 3.34, 26.33], [3.22, 6.69, 28.73], [-4.92, 5.03, 28.76], [1.67, 5.0, 7.51], [-6.67, 3.34, 7.51], [0.0, 3.33, 9.81], [1.67, 5.0, 9.79], [1.67, 5.0, 12.15], [-3.33, 6.67, 12.15], [0.0, 3.33, 14.51], [1.67, 5.0, 14.51], [1.67, 5.0, 16.87], [0.0, 3.33, 16.87], [0.0, 3.33, 19.23], [1.67, 5.0, 19.23], [1.67, 5.0, 21.58], [0.0, 3.33, 21.58], [0.0, 3.33, 23.94], [1.67, 5.0, 23.94], [1.67, 5.0, 26.28], [0.02, 3.31, 26.31], [-0.04, 3.4, 28.62], [1.62, 5.05, 28.48], [-1.67, 1.67, 7.51], [0.0, 3.34, 7.51], [0.0, 6.67, 9.81], [-1.67, 1.67, 9.79], [-1.67, 1.67, 12.15], [3.33, 6.67, 12.15], [0.0, 6.67, 14.51], [-1.67, 1.67, 14.51], [-1.67, 1.67, 16.87], [0.0, 6.67, 16.87], [0.0, 6.67, 19.23], [-1.67, 1.67, 19.23], [-1.67, 1.67, 21.58], [0.0, 6.67, 21.58], [0.0, 6.67, 23.94], [-1.67, 1.67, 23.94], [-1.66, 1.65, 26.29], [-0.02, 6.69, 26.29], [0.02, 6.59, 28.65], [-1.66, 1.66, 28.52], [-1.25, 1.84, 48.56], [1.81, 4.48, 48.51], [-5.98, 4.21, 48.51], [-2.08, 4.34, 47.05], [1.25, 2.68, 47.05], [-3.74, 5.19, 45.62], [-0.43, 3.49, 45.62], [-2.92, 6.84, 44.2], [0.42, 5.18, 44.23], [2.08, 4.34, 42.81], [0.42, 1.0, 42.81], [2.92, 6.01, 41.39], [1.25, 2.67, 41.39], [-3.75, 5.17, 39.98], [-0.42, 3.51, 39.98], [-1.25, 1.84, 38.57], [0.42, 5.17, 38.57], [2.08, 4.34, 37.16], [0.42, 1.0, 37.16], [2.88, 6.02, 35.75], [1.21, 2.7, 35.73], [-3.79, 5.09, 34.42], [-0.36, 3.61, 34.19], [-2.69, 6.56, 32.98], [0.72, 5.21, 32.72], [-4.15, 7.39, 31.36], [0.05, 0.82, 31.54], [-4.74, 5.12, 30.66], [-2.92, 6.84, 48.56], [-3.19, 2.81, 48.51], [-0.98, 5.88, 48.51], [2.92, 6.01, 47.05], [-0.42, 7.68, 47.05], [1.26, 6.86, 45.62], [-2.09, 8.5, 45.62], [-1.25, 1.84, 44.2], [-4.58, 3.51, 44.23], [-2.92, 2.67, 42.81], [-1.25, 6.01, 42.81], [-2.09, 4.34, 41.39], [-0.42, 7.67, 41.39], [1.25, 6.84, 39.98], [-2.09, 8.51, 39.98], [-2.92, 6.84, 38.57], [-4.59, 3.51, 38.57], [-2.92, 2.67, 37.16], [-1.25, 6.01, 37.16], [-2.04, 4.32, 35.74], [-0.39, 7.65, 35.75], [1.28, 6.92, 34.26], [-2.15, 8.37, 34.4], [-1.48, 2.06, 32.81], [-4.93, 3.52, 33.1], [-3.33, 3.08, 31.44], [-1.03, 5.98, 31.39], [-1.65, 8.17, 30.69]], "largest_force_eV_per_A": 0.035}, "notes_on_the_results": {"warnings": ["Alone, the slab of AlP has states deep in its gap, as a face that isn't fully reconstructed does. Its bare levels, the dipole and the work may therefore be far from a real surface's, and so may the line-up where the crystals hardly bond.", "The joined cell has rearranged, moving an atom of Al in AlP by 1.4 Å, and another search could end elsewhere.", "Alone, the slab of AlP has rearranged, moving an atom of Al by 2.2 Å. Its bare levels are that slab's, and the work is measured against it."]}, "run_times": ["structure search with the learned potential PET-MAD and D3 (156 atoms): 197 s on 16 vCPUs (AMD EPYC).", "r²SCAN+rVV10 potentials and edges of a bulk crystal in our DFT code (2 atoms): 7 s on 16 vCPUs (AMD EPYC).", "HSE06 band edges of a bulk crystal in our DFT code (2 atoms): 9 s on 16 vCPUs (AMD EPYC).", "r²SCAN+rVV10 potentials and edges of a bulk crystal in our DFT code (2 atoms): 12 s on 16 vCPUs (AMD EPYC).", "HSE06 band edges of a bulk crystal in our DFT code (2 atoms): 4 s on 16 vCPUs (AMD EPYC).", "r²SCAN+rVV10 relaxation of a slab in our DFT code, 5 runs (100 to 156 atoms): 234 to 4,174 s each on 16 vCPUs (AMD EPYC, Intel Xeon).", "r²SCAN+rVV10 single point of a slab in our DFT code, 3 runs (100 to 156 atoms): 421 to 1,797 s each on 16 vCPUs (Intel Xeon).", "r²SCAN+rVV10 relaxation of a slab in our DFT code, 2 runs (56 atoms): 37 to 40 s each on 16 vCPUs (Intel Xeon).", "r²SCAN+rVV10 single point of a slab in our DFT code, 2 runs (56 atoms): 44 to 64 s each on 16 vCPUs (Intel Xeon)."]}